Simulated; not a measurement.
{"series": "Pairs of C on a site of N with a defect on a site of N in orthorhombic Si2N2O, at the charge -1", "what_changes": "the partner", "about": "These values are gathered from the members' own records, and the series may have further members that aren't given here. A pair of members is compared in the methods that have both. The methods disagree on it if two put it in opposite orders, each by more than any stated margin, and it's otherwise too close to tell if one is within that margin. Signs are counted likewise. A percentage is null where the mean size is within the margin. Agreement between methods doesn't show that they're right.", "quantities": [{"quantity": "the relaxation volume with the Fermi level tied to the valence band's edge, in Å³", "methods_and_checks": ["Plane-wave PAW DFT, from supercells' stresses, with each method on its own lattice. Against measurements, and as a share of their mean size, HSE06 missed the volumes of 12 dopants in Si, Ge, GaAs and diamond by 20% on average, the pressure shifts of 16 levels in Si, Ge, GaAs and InP by 19%, and the traceless dipoles of 6 defects in Si and diamond by 26%, with every clear sign right. Most of those levels' shifts are largely the band's own. No other host was checked, and so no oxide or nitride."], "members": [{"member": "C on a site of N", "HSE06": 11.9, "DD-r²SCAN": 11.8, "r²SCAN": 12.6}, {"member": "a vacancy of N", "HSE06": 2.9, "DD-r²SCAN": 3.1, "r²SCAN": 3.5}], "agreement": {"margin": 0.7, "all methods": {"on_each_member's_sign": {"agree": 2, "disagree": 0}, "on_each_pair's_order": {"agree": 1, "disagree": 0}}, "DD-r²SCAN against HSE06": {"on_each_member's_sign": {"agree": 2, "disagree": 0}, "on_each_pair's_order": {"agree": 1, "disagree": 0}, "mean_difference": 0.05, "mean_absolute_difference_as_percent_of_the_mean_size": 2.0, "mean_absolute_difference_in_changes_between_members_as_percent_of_their_mean_size": 3.3}, "r²SCAN against HSE06": {"on_each_member's_sign": {"agree": 2, "disagree": 0}, "on_each_pair's_order": {"agree": 1, "disagree": 0}, "mean_difference": 0.65, "mean_absolute_difference_as_percent_of_the_mean_size": 8.8, "mean_absolute_difference_in_changes_between_members_as_percent_of_their_mean_size": 1.1}}}]}